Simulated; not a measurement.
{"series": "Pairs of Ca on a site of Al with a defect on a site of O in α-Al2O3, at the charge -2", "what_changes": "the partner", "about": "These values are gathered from the members' own records, and the series may have further members that aren't given here. A pair of members is compared in the methods that have both. The methods disagree on it if two put it in opposite orders, each by more than any stated margin, and it's otherwise too close to tell if one is within that margin. Signs are counted likewise. A percentage is null where the mean size is within the margin. Agreement between methods doesn't show that they're right.", "quantities": [{"quantity": "the relaxation volume with the Fermi level tied to the valence band's edge, in Å³", "methods_and_checks": ["Plane-wave PAW DFT, from supercells' stresses, with each method on its own lattice. Against measurements, and as a share of their mean size, HSE06 missed the volumes of 12 dopants in Si, Ge, GaAs and diamond by 20% on average, the pressure shifts of 16 levels in Si, Ge, GaAs and InP by 19%, and the traceless dipoles of 6 defects in Si and diamond by 26%, with every clear sign right. Most of those levels' shifts are largely the band's own. No other host was checked, and so no oxide or nitride."], "members": [{"member": "C on a site of O", "note": "In the search this pair lay above its separated parts at every Fermi level, so it isn't bound, and would last only while they can't move.", "HSE06": 20.5, "DD-r²SCAN": 20.3, "r²SCAN": 20.4}, {"member": "F on a site of O", "HSE06": 18.1, "DD-r²SCAN": 17.6, "r²SCAN": 17.9}, {"member": "N on a site of O", "note": "In the search this pair lay above its separated parts at every Fermi level, so it isn't bound, and would last only while they can't move.", "HSE06": 17.0, "DD-r²SCAN": 16.8, "r²SCAN": 16.9}], "agreement": {"margin": 0.7, "all methods": {"on_each_member's_sign": {"agree": 3, "disagree": 0}, "on_each_pair's_order": {"agree": 3, "disagree": 0}}, "DD-r²SCAN against HSE06": {"on_each_member's_sign": {"agree": 3, "disagree": 0}, "on_each_pair's_order": {"agree": 3, "disagree": 0}, "mean_difference": -0.3, "mean_absolute_difference_as_percent_of_the_mean_size": 1.6, "mean_absolute_difference_in_changes_between_members_as_percent_of_their_mean_size": 8.6}, "r²SCAN against HSE06": {"on_each_member's_sign": {"agree": 3, "disagree": 0}, "on_each_pair's_order": {"agree": 3, "disagree": 0}, "mean_difference": -0.133, "mean_absolute_difference_as_percent_of_the_mean_size": 0.7, "mean_absolute_difference_in_changes_between_members_as_percent_of_their_mean_size": 2.9}}}]}